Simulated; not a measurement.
{"material": "I4₁/amd YSi₂(101) on I4₁/a HfGeO₄(103)", "family": "metals on semiconductors and insulators", "design": {"substrate": "HfGeO4", "film": "YSi2", "fit": 1}, "method": "One abrupt interface between two stoichiometric slabs in vacuum, at 0 K, with the film strained to the substrate. Indices are on the axes of each space group's standard setting. Each crystal was relaxed beforehand in r²SCAN+rVV10 in VASP. The learned potential PET-MAD ranked its faces and endings, and with D3 chose the arrangement, and but for magnetic metals and some other magnets set the film's thinning and inner displacements and each slab's far face, which DFT holds as they are. r²SCAN+rVV10 in our DFT code (PAW, 480 eV, dipole correction) relaxed up to 6 Å on each side of the interface, and the same atoms of each slab alone, for up to three pairs of endings. The values are those of the pair with the highest work of separation less the cost of its two cuts, which is the potential's less what the bare slabs gain in DFT. Band edges are those of the unstrained bulk crystals in HSE06, plus any spin–orbit shift from r²SCAN in VASP, lined up by the atoms' potentials in each slab's middle, and followed to the interface along any field there.", "check_against_measurements": {"summary": "The barriers were compared with published measurements on 249 pairs, whatever face was measured and with a pair's two barriers related by its measured gap, and were 0.45 eV off for electrons and 0.53 for holes (root mean square), with the largest misses on wide gaps. Their differences between two substrates under one metal beat predicting none, though for electrons only narrowly without the gaps of over 5 eV, but those between two metals on one substrate didn't: they were 0.44 eV off against 0.38, though 70% of those measured at 0.2 eV or more had the right sign. The works were compared with those of 62 pairs, mostly from liquid drops on ceramics or glass and then raised by 28% (the median by which the solid metals' calculated surface energies exceed their liquids' measured surface tensions), and were 0.76 J/m² too high on average, most of all on nitrides, SiC and diamond, and their differences were worse than predicting none (1.04 against 0.54 J/m²). The dipole is unchecked. Where two metals' barriers were calculated to differ by 0.65 eV or more, the measured difference was typically a third of that, so a ranking of metals is the calculation's, and may not hold in real contacts. The 25 electron barriers that were calculated at 0.6 eV or less, with 1.5 eV or more for holes, were 0.5 eV too low on average. About a fifth of the library was added after this comparison: most of its magnets, ordered alloys and semimetals, every crystal of over 24 atoms, and those with Pr, Nd or a noble gas. Eleven electron barriers with those metals, seven of them Cr's, were then 0.77 eV off, or 0.43 without Cr on BN, which was 2.2 eV too low. Three more were stopped unfinished.", "properties": {"electron barrier": {"bar": "missed, with an error in a change of substrate of 0.63 eV, against a bar of 0.40 and 1.31 for predicting no change", "least_change_taken_as_resolved": "0.65 eV"}, "hole barrier": {"bar": "missed, with an error in a change of substrate of 0.80 eV, against a bar of 0.40 and 1.71 for predicting no change", "least_change_taken_as_resolved": "0.8 eV"}}, "failed": {"a barrier's change between two metals on one substrate": "an error of 0.44 eV, against a bar of 0.40 and 0.38 for predicting no change", "work of separation": "an error in a change of 1.04 J/m², against a bar of 0.45 and 0.54 for predicting no change"}}, "known_limit": "Against measurements of liquid metals on crystals with a gap, this method's works of separation did worse than predicting no change. They are those of ideal, clean faces, and can be many times the measured ones, above all on diamond, SiC and nitrides. Our DFT code often warns that a k-mesh, which is shifted off Γ, lacks the crystal's symmetry. For 107 bulk crystals with that warning, the HSE06 gaps were within 0.1 eV of VASP's. Its effect on the slabs is untested.", "warnings": ["Nothing tests how far the two crystals would react in time, or whether this interface could be grown. Other faces, endings or oxygen contents can give very different values."], "caution": "Some of these results are doubtful; see the notes after them.", "substrate": {"formula": "HfGeO4", "space_group": "I4_1/a", "lattice_lengths_A": [4.846, 4.846, 10.453], "face": "(103)", "cells_in_the_ending": 1, "outer_planes_before_relaxing": "GeO₂, GeO₂ at 0.6 Å, HfO₂ at 1.3 Å, HfO₂ at 2.2 Å", "on_the_relaxed_bare_face": "each element's outermost atom lies at a depth of 0.0 Å for O, 0.6 Å for Ge and 1.4 Å for Hf", "hse06_gap_eV": 6.24, "r2scan_rvv10_gap_without_spin_orbit_coupling_eV": 5.04, "spin_orbit_coupling_included": true, "bare_ionisation_energy_eV": 9.06, "bare_electron_affinity_eV": 2.81}, "film": {"formula": "YSi2", "space_group": "I4_1/amd", "lattice_lengths_A": [3.953, 3.953, 14.593], "face": "(101)", "cells_in_the_ending": 1, "outer_planes_before_relaxing": "Si, Y at 0.6 Å, Y at 1.6 Å, Si at 2.2 Å", "on_the_relaxed_bare_face": "each element's outermost atom lies at a depth of 0.0 Å for Si and 0.7 Å for Y", "note": "The lattice lengths are the unstrained crystal's, and the bare levels the strained film's.", "bare_work_function_eV": 3.67}, "fit": "3 cells of YSi₂(101) on 2 of HfGeO₄(103), with [13-1] along [3-1-1], in 86.8 Å² and 240 atoms; the film is strained by +0.9% and −4.1% in the plane and +2.2% along its normal", "values": {"electron_barrier_eV": 2.1, "hole_barrier_eV": 4.15, "work_of_separation_J_per_m2": 2.57, "shortest_distance_across_A": 1.65, "interface_dipole_eV": -1.23}, "standard_errors": {}, "definitions": {"electron_barrier_eV": "The substrate's conduction edge less the Fermi level.", "hole_barrier_eV": "The Fermi level less the substrate's valence edge.", "work_of_separation_J_per_m2": "The energy to part the interface into two relaxed slabs, with the film still strained.", "shortest_distance_across_A": "The shortest distance between an atom of the substrate and one of the film.", "interface_dipole_eV": "How far joining raises the film's levels against the substrate's, from where a common vacuum level puts them."}, "search": ["the learned potential PET-MAD, with D3's dispersion, relaxed 126 placings of 9 pairs of endings, and has a work of separation of 2.71 J/m² for this one", "HfGeO₄ ends, before relaxing and in one cell of its face, in GeO₂, GeO₂ at 0.6 Å, HfO₂ at 1.3 Å, HfO₂ at 2.2 Å", "YSi₂ ends, before relaxing and in one cell of its face, in Si, Y at 0.6 Å, Y at 1.6 Å, Si at 2.2 Å"], "other_endings": ["in the same DFT with HfGeO₄ ending in GeO₂, HfO₂ at 0.8 Å, HfO₂ at 1.7 Å, GeO₂ at 2.4 Å (the cut goes through a plane of GeO₃, and leaves it partly filled, with GeO₂), which ranks 0.17 J/m² behind: electron barrier 1.70 eV, hole barrier 4.54 eV, dipole −1.13 eV and work of separation 2.30 J/m², with a bare ionisation energy of 9.35 eV for HfGeO₄ and Si–O nearest across (its joined cell's furthest atom, of O, moved 1.63 Å; less sure, for a rearranged joined cell and the start of a reaction or of mixing)", "in the same DFT with HfGeO₄ ending in GeO₂, HfO₂ at 0.8 Å, HfO₂ at 1.7 Å, GeO₂ at 2.4 Å (the cut goes through a plane of GeO₃, and leaves it partly filled, with GeO₂) and YSi₂ ending in Y, Si at 0.6 Å, Si at 1.3 Å, Si at 1.6 Å, which ranks 0.67 J/m² behind: electron barrier 2.00 eV, hole barrier 4.24 eV, dipole −2.22 eV and work of separation 1.90 J/m², with a bare ionisation energy of 9.35 eV for HfGeO₄, a bare work function of 2.89 eV for YSi₂ and Si–O nearest across (its joined cell's furthest atom, of O, moved 2.06 Å; less sure, for a rearranged joined cell and the start of a reaction or of mixing)"], "bonding": "shortest distance across 1.65 Å (Si–O, the film's atom first); contacts within 1.17 times their covalent radii and 0.7 Å of both atoms' shortest: Si–O 3.5 per nm² at 1.65–1.78 Å, Y–O 9.2 per nm² at 2.14–2.55 Å, Si–Ge 1.2 per nm² at 2.28 Å, Y–Ge 2.3 per nm² at 2.78–2.98 Å", "structure": {"cell_A": [[2.423, 8.952, 0.0], [-9.691, 0.0, 0.0], [0.0, 0.0, 50.4]], "symbols": "O O Hf Hf O O Ge O O O O Ge O O Hf Hf O O Ge O O O O Ge O O Hf Hf O O Ge O O O O Ge O O Hf Hf O O Ge O O O O Ge O O Hf Hf O O Ge O O O O Ge O O Hf Hf O O Ge O O O O Ge O O Hf Hf O O Ge O O O O Ge O O Hf Hf O O Ge O O O O Ge O O Hf Hf O O Ge O O O O Ge O O Hf Hf O O Ge O O O O Ge O O Hf Hf O O Ge O O O O Ge O O Hf Hf O O Ge O O O O Ge O O Hf Hf O O Ge O O O O Ge O O Hf Hf O O Ge O O O O Ge Si Si Si Y Y Si Si Si Si Y Y Si Si Si Si Y Y Si Si Si Si Y Y Si Si Si Si Y Y Si Si Si Si Y Y Si Si Si Si Y Y Si Si Si Si Y Y Si Si Si Si Y Y Si Si Si Si Y Y Si Si Si Si Y Y Si Si Si Si Y Y Si", "substrate_atoms": 168, "positions_from_the_learned_potential_A": [[-6.62, 4.62, 7.36], [-5.78, 7.88, 7.64], [-2.27, 6.39, 8.03], [-2.54, 3.2, 8.65], [-4.07, 2.01, 8.58], [-3.78, 4.97, 8.67], [-4.93, 8.65, 8.99], [-1.65, 1.25, 9.07], [-3.57, 7.52, 9.24], [-6.19, 6.2, 9.77], [-5.8, 3.59, 9.98], [-4.83, 5.05, 10.05], [-6.16, 8.8, 10.28], [-3.37, 3.27, 10.65], [-4.86, 1.66, 10.45], [-2.42, 7.22, 11.35], [-4.02, 5.84, 11.39], [-1.14, 0.0, 11.49], [-2.39, 3.66, 12.09], [-1.58, 5.24, 12.13], [-1.14, 2.45, 12.25], [-3.73, 1.37, 12.47], [-5.68, 7.62, 12.67], [-2.41, 0.23, 12.72], [-3.72, 3.87, 13.22], [-3.26, 7.08, 13.4], [-4.85, 5.66, 13.45], [-4.85, 2.17, 14.15], [-1.58, 0.75, 14.2], [-1.12, 3.96, 14.38], [-2.42, 7.63, 14.86], [-4.01, 0.24, 14.92], [-5.97, 6.44, 15.07], [-3.72, 5.32, 15.36], [-3.26, 2.57, 15.51], [-2.42, 4.14, 15.57], [-3.72, 7.8, 16.05], [-0.84, 2.06, 16.23], [-2.42, 0.64, 16.28], [-4.85, 6.1, 16.98], [-1.58, 4.69, 17.03], [-5.97, 7.89, 17.21], [-4.85, 2.61, 17.69], [-4.01, 4.17, 17.75], [-3.54, 1.42, 17.9], [-1.3, 0.3, 18.19], [-3.26, 6.51, 18.34], [-2.42, 8.07, 18.4], [-1.3, 2.79, 18.88], [-5.68, 5.99, 19.06], [-2.42, 4.58, 19.11], [-2.42, 1.08, 19.81], [-6.43, 8.62, 19.86], [-3.54, 2.87, 20.04], [-4.85, 6.54, 20.52], [-4.01, 8.1, 20.58], [-3.54, 5.36, 20.73], [-1.3, 4.24, 21.02], [-0.84, 1.49, 21.17], [-4.85, 3.05, 21.23], [-6.11, 6.71, 21.76], [-3.27, 0.99, 21.88], [-2.41, 8.51, 21.88], [-2.43, 5.01, 22.6], [-4.03, 3.6, 22.72], [-3.51, 6.85, 22.94], [-2.45, 1.54, 23.33], [-1.62, 3.09, 23.41], [-1.11, 0.39, 23.55], [-6.14, 8.1, 23.9], [-5.7, 5.41, 24.1], [-4.84, 6.94, 24.08], [-3.73, 1.69, 24.56], [-3.31, 4.97, 24.72], [-4.83, 3.53, 24.91], [-4.73, 0.01, 25.34], [-4.08, 7.65, 25.63], [-1.0, 1.79, 25.8], [-2.44, 5.43, 26.17], [-6.29, 7.18, 26.86], [-5.88, 4.31, 26.69], [-3.4, 3.18, 26.64], [-3.9, 0.33, 27.23], [-1.64, 2.77, 27.23], [-1.77, 4.62, 7.36], [-0.93, 7.88, 7.64], [-7.12, 6.39, 8.03], [-7.39, 3.2, 8.65], [-8.92, 2.01, 8.58], [1.06, 4.97, 8.67], [-0.09, 8.65, 8.99], [-6.49, 1.25, 9.07], [1.28, 7.52, 9.24], [-1.35, 6.2, 9.77], [-0.96, 3.59, 9.98], [0.01, 5.05, 10.05], [-1.31, 8.8, 10.28], [-8.21, 3.27, 10.65], [-0.01, 1.66, 10.45], [-7.27, 7.22, 11.35], [0.82, 5.84, 11.39], [-5.99, 0.0, 11.49], [-7.24, 3.66, 12.09], [-6.43, 5.24, 12.13], [-5.99, 2.45, 12.25], [-8.58, 1.37, 12.47], [-0.84, 7.62, 12.67], [-7.25, 0.23, 12.72], [-8.57, 3.87, 13.22], [1.58, 7.08, 13.4], [0.0, 5.66, 13.45], [-0.0, 2.17, 14.15], [-6.43, 0.75, 14.2], [-5.97, 3.96, 14.38], [-7.27, 7.63, 14.86], [-8.85, 0.24, 14.92], [-1.12, 6.44, 15.07], [1.12, 5.32, 15.36], [-8.11, 2.57, 15.51], [-7.27, 4.14, 15.57], [1.12, 7.8, 16.05], [-5.68, 2.06, 16.23], [-7.27, 0.64, 16.28], [0.0, 6.1, 16.98], [-6.43, 4.69, 17.03], [-1.12, 7.89, 17.21], [0.0, 2.61, 17.69], [0.84, 4.17, 17.75], [-8.39, 1.42, 17.9], [-6.15, 0.3, 18.19], [1.58, 6.51, 18.34], [-7.27, 8.07, 18.4], [-6.15, 2.79, 18.88], [-0.84, 5.99, 19.06], [-7.27, 4.58, 19.11], [-7.27, 1.08, 19.81], [-1.58, 8.62, 19.86], [-8.39, 2.87, 20.04], [-0.0, 6.54, 20.52], [0.84, 8.1, 20.58], [1.3, 5.36, 20.73], [-6.15, 4.24, 21.02], [-5.68, 1.49, 21.17], [-0.0, 3.05, 21.23], [-1.32, 6.73, 21.69], [-8.08, 0.94, 21.88], [-7.28, 8.51, 21.89], [-7.24, 5.04, 22.66], [0.88, 3.59, 22.66], [1.33, 6.83, 22.91], [-7.23, 1.55, 23.28], [-6.42, 3.09, 23.55], [-5.95, 0.37, 23.61], [-1.18, 8.21, 23.78], [-0.82, 5.42, 23.91], [0.04, 6.95, 24.12], [-8.57, 1.67, 24.42], [-8.16, 4.94, 24.73], [0.04, 3.45, 24.63], [0.0, 0.07, 25.34], [0.88, 7.64, 25.6], [-5.8, 1.78, 26.07], [-7.75, 4.95, 26.48], [-1.58, 7.0, 25.97], [-1.01, 4.33, 26.28], [-8.42, 3.21, 26.49], [-8.11, 0.5, 26.67], [-7.28, 2.04, 27.19], [-2.89, 3.41, 43.04], [-0.72, 2.67, 42.68], [-6.14, 1.07, 42.13], [-3.13, 0.9, 41.46], [-1.52, 4.46, 40.4], [-5.78, 1.33, 39.83], [-3.93, 2.66, 39.18], [-1.71, 1.96, 38.83], [-7.13, 0.32, 38.18], [-4.04, 0.21, 37.54], [-2.44, 3.77, 36.57], [-6.61, 0.69, 35.93], [-4.76, 2.04, 35.29], [-2.55, 1.33, 34.92], [-0.69, 2.67, 34.29], [-2.44, 8.56, 33.68], [-3.23, 3.13, 32.68], [-0.1, 3.04, 32.11], [-5.51, 1.48, 31.47], [-3.39, 0.72, 30.71], [-1.46, 2.13, 30.41], [-3.33, 7.96, 29.88], [-4.59, 2.23, 28.11], [-0.67, 0.23, 29.23], [-0.47, 0.42, 43.04], [-5.57, 8.64, 42.68], [-1.3, 7.04, 42.13], [1.72, 6.87, 41.46], [-8.79, 1.48, 40.4], [-0.93, 7.3, 39.83], [0.92, 8.63, 39.18], [-6.56, 7.93, 38.83], [-2.28, 6.29, 38.18], [0.8, 6.17, 37.54], [-0.01, 0.79, 36.57], [-1.77, 6.66, 35.93], [0.09, 8.01, 35.29], [-7.4, 7.3, 34.92], [-5.54, 8.64, 34.29], [-0.04, 5.55, 33.69], [-0.85, 0.13, 32.62], [-7.39, 0.11, 32.08], [-0.68, 7.42, 31.45], [1.41, 6.96, 30.32], [-6.12, 8.07, 30.32], [-0.87, 4.87, 30.03], [-0.2, 7.6, 27.6], [-4.9, 8.01, 27.12], [-5.31, 6.39, 43.04], [-3.15, 5.66, 42.68], [-8.57, 4.05, 42.13], [-5.55, 3.88, 41.46], [-3.94, 7.45, 40.4], [-8.2, 4.31, 39.83], [-6.35, 5.65, 39.18], [-4.13, 4.94, 38.83], [0.14, 3.31, 38.18], [-6.47, 3.19, 37.54], [-4.86, 6.76, 36.57], [0.65, 3.68, 35.93], [-7.18, 5.02, 35.29], [-4.97, 4.32, 34.92], [-3.11, 5.66, 34.29], [-7.25, 2.61, 33.66], [-5.68, 6.14, 32.62], [-2.58, 6.08, 32.04], [-7.98, 4.59, 31.38], [-5.81, 3.72, 30.84], [-3.84, 4.91, 30.38], [-8.09, 1.98, 30.02], [-6.07, 5.72, 28.54], [-3.02, 5.72, 28.37]], "relaxed_positions_A": [[-6.62, 4.62, 7.36], [-5.78, 7.88, 7.64], [-2.27, 6.39, 8.03], [-2.54, 3.2, 8.65], [-4.07, 2.01, 8.58], [-3.78, 4.97, 8.67], [-4.93, 8.65, 8.99], [-1.65, 1.25, 9.07], [-3.57, 7.52, 9.24], [-6.19, 6.2, 9.77], [-5.8, 3.59, 9.98], [-4.83, 5.05, 10.05], [-6.16, 8.8, 10.28], [-3.37, 3.27, 10.65], [-4.86, 1.66, 10.45], [-2.42, 7.22, 11.35], [-4.02, 5.84, 11.39], [-1.14, 0.0, 11.49], [-2.39, 3.66, 12.09], [-1.58, 5.24, 12.13], [-1.14, 2.45, 12.25], [-3.73, 1.37, 12.47], [-5.68, 7.62, 12.67], [-2.41, 0.23, 12.72], [-3.72, 3.87, 13.22], [-3.26, 7.08, 13.4], [-4.85, 5.66, 13.45], [-4.85, 2.17, 14.15], [-1.58, 0.75, 14.2], [-1.12, 3.96, 14.38], [-2.42, 7.63, 14.86], [-4.01, 0.24, 14.92], [-5.97, 6.44, 15.07], [-3.72, 5.32, 15.36], [-3.26, 2.57, 15.51], [-2.42, 4.14, 15.57], [-3.72, 7.8, 16.05], [-0.84, 2.06, 16.23], [-2.42, 0.64, 16.28], [-4.85, 6.1, 16.98], [-1.58, 4.69, 17.03], [-5.97, 7.89, 17.21], [-4.85, 2.61, 17.69], [-4.01, 4.17, 17.75], [-3.54, 1.42, 17.9], [-1.3, 0.3, 18.19], [-3.26, 6.51, 18.34], [-2.42, 8.07, 18.4], [-1.3, 2.79, 18.88], [-5.68, 5.99, 19.06], [-2.42, 4.58, 19.11], [-2.42, 1.08, 19.81], [-6.43, 8.62, 19.86], [-3.54, 2.87, 20.04], [-4.85, 6.54, 20.52], [-4.01, 8.1, 20.58], [-3.54, 5.36, 20.73], [-1.3, 4.24, 21.02], [-0.84, 1.49, 21.17], [-4.85, 3.05, 21.23], [-6.13, 6.71, 21.73], [-3.27, 0.98, 21.87], [-2.4, 8.5, 21.92], [-2.44, 5.0, 22.63], [-4.03, 3.6, 22.7], [-3.52, 6.83, 22.94], [-2.45, 1.51, 23.35], [-1.61, 3.06, 23.39], [-1.09, 0.37, 23.54], [-6.13, 8.09, 23.91], [-5.68, 5.41, 24.08], [-4.81, 6.93, 24.12], [-3.72, 1.68, 24.56], [-3.31, 4.97, 24.73], [-4.83, 3.52, 24.95], [-4.71, -0.01, 25.38], [-4.05, 7.65, 25.64], [-1.0, 1.76, 25.75], [-2.42, 5.41, 26.2], [-6.23, 7.17, 26.93], [-5.96, 4.33, 26.6], [-3.48, 3.19, 26.64], [-3.82, 0.3, 27.2], [-1.7, 2.68, 27.2], [-1.77, 4.62, 7.36], [-0.93, 7.88, 7.64], [-7.12, 6.39, 8.03], [-7.39, 3.2, 8.65], [-8.92, 2.01, 8.58], [1.06, 4.97, 8.67], [-0.09, 8.65, 8.99], [-6.49, 1.25, 9.07], [1.28, 7.52, 9.24], [-1.35, 6.2, 9.77], [-0.96, 3.59, 9.98], [0.01, 5.05, 10.05], [-1.31, 8.8, 10.28], [-8.21, 3.27, 10.65], [-0.01, 1.66, 10.45], [-7.27, 7.22, 11.35], [0.82, 5.84, 11.39], [-5.99, 0.0, 11.49], [-7.24, 3.66, 12.09], [-6.43, 5.24, 12.13], [-5.99, 2.45, 12.25], [-8.58, 1.37, 12.47], [-0.84, 7.62, 12.67], [-7.25, 0.23, 12.72], [-8.57, 3.87, 13.22], [1.58, 7.08, 13.4], [0.0, 5.66, 13.45], [0.0, 2.17, 14.15], [-6.43, 0.75, 14.2], [-5.97, 3.96, 14.38], [-7.27, 7.63, 14.86], [-8.85, 0.24, 14.92], [-1.12, 6.44, 15.07], [1.12, 5.32, 15.36], [-8.11, 2.57, 15.51], [-7.27, 4.14, 15.57], [1.12, 7.8, 16.05], [-5.68, 2.06, 16.23], [-7.27, 0.64, 16.28], [0.0, 6.1, 16.98], [-6.43, 4.69, 17.03], [-1.12, 7.89, 17.21], [0.0, 2.61, 17.69], [0.84, 4.17, 17.75], [-8.39, 1.42, 17.9], [-6.15, 0.3, 18.19], [1.58, 6.51, 18.34], [-7.27, 8.07, 18.4], [-6.15, 2.79, 18.88], [-0.84, 5.99, 19.06], [-7.27, 4.58, 19.11], [-7.27, 1.08, 19.81], [-1.58, 8.62, 19.86], [-8.39, 2.87, 20.04], [0.0, 6.54, 20.52], [0.84, 8.1, 20.58], [1.3, 5.36, 20.73], [-6.15, 4.24, 21.02], [-5.68, 1.49, 21.17], [0.0, 3.05, 21.23], [-1.34, 6.72, 21.66], [-8.08, 0.92, 21.87], [-7.28, 8.49, 21.94], [-7.24, 5.04, 22.69], [0.89, 3.57, 22.65], [1.3, 6.81, 22.91], [-7.22, 1.53, 23.29], [-6.42, 3.09, 23.54], [-5.94, 0.36, 23.59], [-1.16, 8.2, 23.78], [-0.82, 5.38, 23.89], [0.03, 6.91, 24.18], [-8.56, 1.65, 24.4], [-8.19, 4.94, 24.73], [0.04, 3.42, 24.64], [0.04, 0.05, 25.38], [0.92, 7.62, 25.6], [-5.77, 1.77, 26.05], [-7.75, 4.92, 26.48], [-1.5, 6.95, 25.92], [-1.04, 4.25, 26.27], [-8.41, 3.18, 26.48], [-8.08, 0.52, 26.68], [-7.22, 2.04, 27.2], [-2.91, 3.42, 43.03], [-0.74, 2.68, 42.67], [-6.16, 1.08, 42.12], [-3.14, 0.91, 41.46], [-1.53, 4.47, 40.39], [-5.79, 1.34, 39.82], [-3.94, 2.67, 39.17], [-1.73, 1.97, 38.82], [-7.14, 0.33, 38.17], [-4.06, 0.22, 37.54], [-2.45, 3.78, 36.56], [-6.63, 0.7, 35.92], [-4.78, 2.05, 35.29], [-2.57, 1.34, 34.92], [-0.71, 2.68, 34.28], [-2.48, 8.55, 33.69], [-3.25, 3.16, 32.68], [-0.11, 3.05, 32.1], [-5.53, 1.45, 31.4], [-3.35, 0.75, 30.72], [-1.45, 2.19, 30.38], [-3.37, 7.95, 29.93], [-4.48, 2.14, 28.22], [-0.69, 0.27, 29.22], [-0.48, 0.43, 43.03], [-5.59, 8.65, 42.67], [-1.31, 7.04, 42.12], [1.7, 6.88, 41.46], [-8.8, 1.49, 40.39], [-0.95, 7.3, 39.82], [0.9, 8.64, 39.17], [-6.57, 7.94, 38.82], [-2.3, 6.3, 38.17], [0.79, 6.18, 37.54], [-0.03, 0.8, 36.56], [-1.78, 6.67, 35.92], [0.07, 8.01, 35.29], [-7.41, 7.31, 34.92], [-5.55, 8.65, 34.28], [-0.04, 5.57, 33.65], [-0.84, 0.15, 32.61], [-7.46, 0.11, 32.07], [-0.7, 7.45, 31.41], [1.41, 6.94, 30.36], [-6.18, 8.07, 30.28], [-0.88, 4.91, 30.05], [-0.15, 7.57, 27.64], [-4.85, 8.04, 27.19], [-5.33, 6.4, 43.03], [-3.16, 5.67, 42.67], [-8.58, 4.06, 42.12], [-5.57, 3.89, 41.46], [-3.96, 7.46, 40.39], [-8.22, 4.32, 39.82], [-6.37, 5.66, 39.17], [-4.15, 4.95, 38.82], [0.13, 3.32, 38.17], [-6.48, 3.2, 37.54], [-4.87, 6.77, 36.56], [0.64, 3.69, 35.92], [-7.2, 5.03, 35.29], [-4.99, 4.33, 34.92], [-3.13, 5.67, 34.28], [-7.28, 2.61, 33.66], [-5.7, 6.13, 32.64], [-2.61, 6.07, 32.04], [-7.99, 4.58, 31.36], [-5.81, 3.71, 30.88], [-3.84, 4.86, 30.35], [-8.09, 1.99, 30.05], [-6.12, 5.68, 28.61], [-3.05, 5.79, 28.36]], "largest_force_eV_per_A": 0.031}, "notes_on_the_results": {"warnings": ["The joined cell has rearranged, moving an atom of Si in YSi₂ by 2.5 Å, and another search could end elsewhere.", "The crystals have begun to react or mix, and the values include that. These atoms have lost at least half of their shortest bonds to their own crystal, and are bonded to the other: 1 O of HfGeO₄ (from Ge to Si), 1 O of HfGeO₄ (from Ge to Y) and 1 Si of YSi₂ (from Si to O)."]}, "run_times": ["structure search with the learned potential PET-MAD and D3 (240 atoms): 1,542 s on 16 vCPUs (AMD EPYC).", "r²SCAN+rVV10 potentials and edges of a bulk crystal in our DFT code (12 atoms): 6 s on 16 vCPUs (AMD EPYC).", "HSE06 band edges of a bulk crystal in our DFT code (12 atoms): 11 s on 16 vCPUs (AMD EPYC).", "r²SCAN+rVV10 relaxation of a slab in our DFT code, 7 runs (72 to 240 atoms): 54 to 1,974 s each on 16 vCPUs (Intel Xeon).", "r²SCAN+rVV10 single point of a slab in our DFT code, 3 runs (240 atoms): 332 to 469 s each on 60 vCPUs (AMD EPYC, Intel Xeon).", "r²SCAN+rVV10 single point of a slab in our DFT code, 4 runs (72 to 168 atoms): 63 to 756 s each on 16 vCPUs (Intel Xeon)."]}